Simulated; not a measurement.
{"material": "Cc Cu₂GeSe₃(010) on F-43m AlSb(110)", "family": "junctions of semiconductors and insulators", "design": {"substrate": "AlSb", "film": "Cu2GeSe3", "fit": 1}, "method": "One abrupt interface between two stoichiometric slabs in vacuum, at 0 K, with the film strained to the substrate. Indices are on the axes of each space group's standard setting. Each crystal was relaxed beforehand in r²SCAN+rVV10 in VASP. The learned potential PET-MAD ranked its faces and endings, and with D3 chose the arrangement, and but for magnetic metals and some other magnets set the film's thinning and inner displacements and each slab's far face, which DFT holds as they are. r²SCAN+rVV10 in our DFT code (PAW, 480 eV, dipole correction) relaxed up to 6 Å on each side of the interface, and the same atoms of each slab alone, for up to three pairs of endings. The values are those of the pair with the highest work of separation less the cost of its two cuts, which is the potential's less what the bare slabs gain in DFT. Band edges are those of the unstrained bulk crystals in HSE06, plus any spin–orbit shift from r²SCAN in VASP, lined up by the atoms' potentials in each slab's middle, and followed to the interface along any field there.", "check_against_measurements": {"summary": "The valence offsets were compared with published measurements on 103 pairs, whatever face was measured, and the conduction offsets on 40, many of them derived from measured gaps. They were 0.91 and 0.93 eV off (root mean square). Half of the valence offsets were within 0.38 eV, but 19 missed by over 1 eV, and the worst by 3.9 eV. Sorted afterwards, those with a face that is said to be made neutral by a partly filled plane, or with a warning of a field, did no better than predicting no change, and those with a gap of over 6 eV were about 1.2 eV off. The work and the dipole are unchecked. About a fifth of the library was added after this comparison: most of its magnets, ordered alloys and semimetals, every crystal of over 24 atoms, and those with Pr, Nd or a noble gas.", "properties": {"valence offset": {"bar": "missed, with a mean error in a change of 0.92 eV, against a bar of 0.35 and 1.76 for predicting no change", "least_change_taken_as_resolved": "0.95 eV"}, "conduction offset": {"bar": "missed, with a mean error in a change of 0.70 eV, against a bar of 0.35 and 1.42 for predicting no change", "least_change_taken_as_resolved": "0.95 eV"}}}, "known_limit": "Our DFT code often warns that a k-mesh, which is shifted off Γ, lacks the crystal's symmetry. For 107 bulk crystals with that warning, the HSE06 gaps were within 0.1 eV of VASP's. Its effect on the slabs is untested.", "warnings": ["Nothing tests how far the two crystals would react in time, or whether this interface could be grown. Other faces, endings or oxygen contents can give very different values."], "substrate": {"formula": "AlSb", "space_group": "F-43m", "lattice_lengths_A": [6.165, 6.165, 6.165], "face": "(110)", "cells_in_the_ending": 1, "outer_planes_before_relaxing": "AlSb, AlSb at 2.2 Å", "on_the_relaxed_bare_face": "each element's outermost atom lies at a depth of 0.0 Å for Sb and 0.8 Å for Al", "hse06_gap_eV": 1.55, "r2scan_rvv10_gap_without_spin_orbit_coupling_eV": 1.45, "spin_orbit_coupling_included": true, "bare_ionisation_energy_eV": 5.07, "bare_electron_affinity_eV": 3.51}, "film": {"formula": "Cu2GeSe3", "space_group": "Cc", "lattice_lengths_A": [6.754, 11.783, 6.797], "face": "(010)", "cells_in_the_ending": 1, "outer_planes_before_relaxing": "CuGeSe₂, Cu₂Se₂ at 1.9 Å", "on_the_relaxed_bare_face": "each element's outermost atom lies at a depth of 0.0 Å for Se, 1.0 Å for Ge and 1.1 Å for Cu", "note": "The lattice lengths are the unstrained crystal's, and the bare levels the strained film's.", "hse06_gap_eV": 0.48, "r2scan_rvv10_gap_without_spin_orbit_coupling_eV": 0.08, "spin_orbit_coupling_included": true, "bare_ionisation_energy_eV": 5.33, "bare_electron_affinity_eV": 4.84}, "fit": "2 cells of Cu₂GeSe₃(010) on 3 of AlSb(110), with [101] along [1-1-2], in 80.6 Å² and 162 atoms; the film is strained by −3.1% and −4.0% in the plane and +3.1% along its normal", "values": {"valence_offset_eV": 0.29, "conduction_offset_eV": -0.78, "work_of_separation_J_per_m2": 0.81, "shortest_distance_across_A": 2.37, "interface_dipole_eV": 0.55, "alignment": "straddling (type I), with the lower conduction edge in Cu₂GeSe₃ and the higher valence edge in Cu₂GeSe₃"}, "standard_errors": {}, "definitions": {"valence_offset_eV": "The film's valence edge less the substrate's.", "conduction_offset_eV": "The film's conduction edge less the substrate's.", "work_of_separation_J_per_m2": "The energy to part the interface into two relaxed slabs, with the film still strained.", "shortest_distance_across_A": "The shortest distance between an atom of the substrate and one of the film.", "interface_dipole_eV": "How far joining raises the film's levels against the substrate's, from where a common vacuum level puts them."}, "search": ["the learned potential PET-MAD, with D3's dispersion, relaxed 32 placings, and has a work of separation of 0.83 J/m² for this one", "AlSb ends, before relaxing and in one cell of its face, in AlSb, AlSb at 2.2 Å", "Cu₂GeSe₃ ends, before relaxing and in one cell of its face, in CuGeSe₂, Cu₂Se₂ at 1.9 Å"], "other_endings": [], "bonding": "shortest distance across 2.37 Å (Se–Al, the film's atom first); contacts within 1.17 times their covalent radii and 0.7 Å of both atoms' shortest: Se–Al 2.5 per nm² at 2.37–2.48 Å, Ge–Al 1.2 per nm² at 2.55 Å, Se–Sb 2.5 per nm² at 2.62–2.68 Å, Cu–Sb 1.2 per nm² at 2.63 Å, Cu–Al 1.2 per nm² at 2.86 Å", "structure": {"cell_A": [[4.359, 6.165, 0.0], [-8.719, 6.165, 0.0], [0.0, 0.0, 60.48]], "symbols": "Al Sb Al Sb Al Sb Al Sb Al Sb Al Sb Al Sb Al Sb Al Sb Al Sb Al Sb Al Sb Al Sb Al Sb Al Sb Al Sb Al Sb Al Sb Al Sb Al Sb Al Sb Al Sb Al Sb Al Sb Al Sb Al Sb Al Sb Al Sb Al Sb Al Sb Al Sb Al Sb Al Sb Se Se Cu Ge Cu Se Se Cu Ge Cu Se Se Se Se Cu Ge Cu Se Se Cu Ge Cu Se Se Se Se Cu Ge Cu Se Se Cu Ge Cu Se Se Se Se Cu Ge Cu Se Se Cu Ge Cu Se Se Se Se Cu Ge Cu Se Se Cu Ge Cu Se Se Se Se Cu Ge Cu Se Se Cu Ge Cu Se Se Se Se Cu Ge Cu Se Se Cu Ge Cu Se Se Se Se Cu Ge Cu Se Se Cu Ge Cu Se Se", "substrate_atoms": 66, "positions_from_the_learned_potential_A": [[-4.37, 6.65, 7.67], [-2.18, 7.9, 6.86], [-2.18, 9.22, 9.18], [-4.36, 10.77, 9.32], [-4.36, 6.19, 11.48], [-2.18, 7.74, 11.44], [-2.18, 9.25, 13.64], [-4.36, 10.79, 13.64], [-4.36, 6.17, 15.82], [-2.18, 7.71, 15.82], [-2.18, 9.25, 18.0], [-4.36, 10.79, 18.0], [-4.36, 6.17, 20.18], [-2.18, 7.71, 20.18], [-2.18, 9.25, 22.36], [-4.36, 10.79, 22.36], [-4.33, 6.18, 24.5], [-2.17, 7.72, 24.54], [-2.21, 9.29, 26.69], [-4.34, 10.92, 26.7], [-4.06, 6.14, 28.65], [-2.24, 8.0, 28.94], [-0.01, 0.49, 7.67], [-6.54, 7.9, 6.86], [-6.54, 9.22, 9.18], [0.0, 4.61, 9.32], [-0.0, 0.02, 11.48], [-6.54, 7.74, 11.44], [-6.54, 9.25, 13.64], [0.0, 4.62, 13.64], [0.0, 0.0, 15.82], [-6.54, 7.71, 15.82], [-6.54, 9.25, 18.0], [0.0, 4.62, 18.0], [-8.72, 6.17, 20.18], [-6.54, 7.71, 20.18], [2.18, 3.08, 22.36], [0.0, 4.62, 22.36], [0.01, 0.05, 24.49], [-6.51, 7.74, 24.57], [2.25, 3.2, 26.7], [-0.04, 4.53, 26.74], [-8.58, 6.25, 28.92], [-6.31, 7.58, 28.7], [-0.01, 6.65, 7.67], [-2.18, 1.73, 6.86], [-2.18, 3.06, 9.18], [-4.36, 4.61, 9.32], [-0.0, 6.19, 11.48], [-2.18, 1.57, 11.44], [-2.18, 3.08, 13.64], [-4.36, 4.62, 13.64], [0.0, 6.17, 15.82], [-2.18, 1.54, 15.82], [-2.18, 3.08, 18.0], [-4.36, 4.62, 18.0], [0.0, 6.17, 20.18], [-2.18, 1.54, 20.18], [-2.18, 3.08, 22.36], [-4.36, 4.62, 22.36], [-0.03, 6.12, 24.56], [2.15, 7.65, 24.52], [-2.19, 3.0, 26.69], [-4.32, 4.55, 26.59], [-0.36, 6.18, 28.79], [2.06, 7.47, 28.81], [-2.24, 8.32, 53.52], [-4.46, 5.29, 53.62], [-4.11, 7.33, 52.54], [-1.97, 10.46, 52.74], [-3.64, 4.68, 51.45], [-3.47, 11.43, 51.24], [0.86, 8.42, 51.21], [0.76, 1.48, 51.36], [-4.67, 7.58, 49.27], [-2.39, 10.81, 49.22], [-2.38, 8.42, 49.25], [-4.47, 5.26, 49.27], [-3.42, 11.41, 47.19], [0.87, 8.43, 47.2], [-3.51, 4.64, 47.18], [0.78, 1.4, 47.16], [-4.62, 7.65, 45.22], [-2.4, 8.39, 45.19], [-4.58, 5.3, 45.17], [-2.45, 10.73, 45.15], [-3.58, 4.48, 43.21], [0.85, 1.56, 43.18], [-3.49, 11.52, 43.16], [0.94, 8.33, 43.17], [-2.33, 8.33, 41.12], [-4.58, 5.35, 41.13], [-4.6, 7.73, 41.11], [-2.49, 10.65, 41.09], [-3.53, 4.56, 39.15], [-3.49, 11.47, 39.12], [0.87, 8.39, 39.1], [0.82, 1.48, 39.07], [-4.67, 7.56, 37.14], [-2.42, 10.81, 37.11], [-2.4, 8.43, 37.09], [-4.51, 5.25, 37.1], [-3.34, 11.4, 35.01], [0.83, 8.46, 35.08], [-3.56, 4.7, 34.99], [0.79, 1.38, 35.06], [-4.53, 7.49, 33.16], [-2.38, 8.43, 33.0], [-4.5, 5.17, 32.87], [-2.46, 10.86, 32.86], [-3.41, 4.84, 30.76], [-7.78, 6.92, 31.81], [-3.79, 11.02, 30.81], [-3.28, 2.38, 31.05], [-0.06, 2.16, 53.52], [2.08, 5.29, 53.62], [2.43, 7.33, 52.54], [0.21, 4.3, 52.74], [2.9, 4.68, 51.45], [-1.29, 5.26, 51.24], [-5.68, 8.42, 51.21], [-1.42, 7.65, 51.36], [1.87, 7.58, 49.27], [-0.21, 4.65, 49.22], [-0.2, 2.26, 49.25], [2.07, 5.26, 49.27], [-1.24, 5.25, 47.19], [-5.67, 8.43, 47.2], [3.03, 4.64, 47.18], [-1.4, 7.56, 47.16], [1.92, 7.65, 45.22], [-0.22, 2.22, 45.19], [1.96, 5.3, 45.17], [-0.27, 4.56, 45.15], [2.96, 4.48, 43.21], [-1.33, 7.73, 43.18], [-1.31, 5.35, 43.16], [-5.6, 8.33, 43.17], [-0.15, 2.17, 41.12], [1.96, 5.35, 41.13], [1.94, 7.73, 41.11], [-0.31, 4.48, 41.09], [3.01, 4.56, 39.15], [-1.31, 5.3, 39.12], [-5.67, 8.39, 39.1], [-1.36, 7.65, 39.07], [1.87, 7.56, 37.14], [-0.24, 4.65, 37.11], [-0.22, 2.27, 37.09], [2.03, 5.25, 37.1], [-1.29, 5.27, 35.09], [-5.64, 8.42, 35.05], [3.13, 4.62, 35.12], [-1.43, 7.59, 34.99], [1.85, 7.6, 33.11], [-0.28, 2.24, 33.18], [2.07, 5.27, 33.12], [-0.14, 4.61, 33.16], [2.4, 4.52, 30.85], [-1.07, 7.53, 31.24], [-0.98, 5.12, 30.95], [-5.9, 8.25, 31.22]], "relaxed_positions_A": [[-4.37, 6.65, 7.67], [-2.18, 7.9, 6.86], [-2.18, 9.22, 9.18], [-4.36, 10.77, 9.32], [-4.36, 6.19, 11.48], [-2.18, 7.74, 11.44], [-2.18, 9.25, 13.64], [-4.36, 10.79, 13.64], [-4.36, 6.17, 15.82], [-2.18, 7.71, 15.82], [-2.18, 9.25, 18.0], [-4.36, 10.79, 18.0], [-4.36, 6.17, 20.18], [-2.18, 7.71, 20.18], [-2.18, 9.25, 22.36], [-4.36, 10.79, 22.36], [-4.34, 6.18, 24.5], [-2.17, 7.72, 24.53], [-2.21, 9.28, 26.69], [-4.32, 10.93, 26.71], [-4.07, 6.12, 28.68], [-2.26, 7.99, 28.95], [-0.01, 0.49, 7.67], [-6.54, 7.9, 6.86], [-6.54, 9.22, 9.18], [0.0, 4.61, 9.32], [-0.0, 0.02, 11.48], [-6.54, 7.74, 11.44], [-6.54, 9.25, 13.64], [0.0, 4.62, 13.64], [0.0, 0.0, 15.82], [-6.54, 7.71, 15.82], [-6.54, 9.25, 18.0], [0.0, 4.62, 18.0], [-8.72, 6.17, 20.18], [-6.54, 7.71, 20.18], [2.18, 3.08, 22.36], [0.0, 4.62, 22.36], [0.02, 0.05, 24.5], [-6.51, 7.75, 24.57], [2.26, 3.22, 26.71], [-0.03, 4.56, 26.74], [-8.59, 6.26, 28.96], [-6.31, 7.56, 28.68], [-0.01, 6.65, 7.67], [-2.18, 1.73, 6.86], [-2.18, 3.06, 9.18], [-4.36, 4.61, 9.32], [-0.0, 6.19, 11.48], [-2.18, 1.57, 11.44], [-2.18, 3.08, 13.64], [-4.36, 4.62, 13.64], [0.0, 6.17, 15.82], [-2.18, 1.54, 15.82], [-2.18, 3.08, 18.0], [-4.36, 4.62, 18.0], [0.0, 6.17, 20.18], [-2.18, 1.54, 20.18], [-2.18, 3.08, 22.36], [-4.36, 4.62, 22.36], [-0.03, 6.13, 24.56], [2.16, 7.66, 24.51], [-2.18, 3.01, 26.69], [-4.33, 4.55, 26.59], [-0.34, 6.2, 28.82], [2.06, 7.49, 28.81], [-2.24, 8.32, 53.54], [-4.46, 5.28, 53.64], [-4.11, 7.32, 52.55], [-1.97, 10.46, 52.76], [-3.64, 4.68, 51.47], [-3.47, 11.42, 51.26], [0.86, 8.42, 51.22], [0.76, 1.48, 51.38], [-4.67, 7.58, 49.29], [-2.39, 10.81, 49.23], [-2.38, 8.42, 49.27], [-4.47, 5.26, 49.28], [-3.42, 11.41, 47.21], [0.87, 8.43, 47.22], [-3.51, 4.64, 47.2], [0.78, 1.4, 47.18], [-4.62, 7.64, 45.24], [-2.4, 8.38, 45.21], [-4.58, 5.3, 45.19], [-2.45, 10.73, 45.16], [-3.58, 4.48, 43.23], [0.85, 1.56, 43.2], [-3.49, 11.51, 43.18], [0.94, 8.33, 43.19], [-2.33, 8.33, 41.14], [-4.58, 5.35, 41.15], [-4.6, 7.72, 41.13], [-2.49, 10.65, 41.1], [-3.53, 4.56, 39.17], [-3.49, 11.47, 39.14], [0.87, 8.38, 39.12], [0.82, 1.48, 39.09], [-4.67, 7.56, 37.15], [-2.42, 10.81, 37.13], [-2.4, 8.43, 37.11], [-4.51, 5.25, 37.12], [-3.34, 11.39, 35.04], [0.83, 8.47, 35.08], [-3.56, 4.69, 35.01], [0.79, 1.37, 35.07], [-4.55, 7.5, 33.13], [-2.38, 8.42, 33.0], [-4.51, 5.17, 32.89], [-2.48, 10.84, 32.89], [-3.43, 4.82, 30.79], [-7.77, 6.91, 31.83], [-3.77, 11.01, 30.81], [-3.29, 2.37, 31.08], [-0.06, 2.16, 53.54], [2.08, 5.28, 53.64], [2.43, 7.32, 52.55], [0.21, 4.29, 52.76], [2.9, 4.68, 51.47], [-1.29, 5.26, 51.26], [-5.68, 8.42, 51.22], [-1.42, 7.65, 51.38], [1.86, 7.58, 49.29], [-0.21, 4.65, 49.23], [-0.2, 2.25, 49.27], [2.07, 5.26, 49.28], [-1.24, 5.25, 47.21], [-5.67, 8.43, 47.22], [3.03, 4.64, 47.2], [-1.4, 7.56, 47.18], [1.92, 7.64, 45.24], [-0.22, 2.22, 45.21], [1.96, 5.3, 45.19], [-0.27, 4.56, 45.16], [2.96, 4.48, 43.23], [-1.33, 7.73, 43.2], [-1.31, 5.35, 43.18], [-5.6, 8.33, 43.19], [-0.15, 2.16, 41.14], [1.96, 5.35, 41.15], [1.94, 7.72, 41.13], [-0.31, 4.48, 41.1], [3.01, 4.56, 39.17], [-1.31, 5.3, 39.14], [-5.67, 8.38, 39.12], [-1.36, 7.64, 39.09], [1.87, 7.56, 37.15], [-0.24, 4.64, 37.13], [-0.22, 2.27, 37.11], [2.03, 5.25, 37.12], [-1.28, 5.25, 35.09], [-5.64, 8.42, 35.05], [3.11, 4.61, 35.12], [-1.43, 7.57, 35.02], [1.85, 7.61, 33.14], [-0.27, 2.23, 33.19], [2.08, 5.28, 33.1], [-0.13, 4.59, 33.15], [2.39, 4.54, 30.84], [-1.07, 7.52, 31.25], [-0.99, 5.11, 30.95], [-5.92, 8.26, 31.18]], "largest_force_eV_per_A": 0.033}, "run_times": ["structure search with the learned potential PET-MAD and D3 (162 atoms): 352 s on 16 vCPUs (AMD EPYC).", "r²SCAN+rVV10 potentials and edges of a bulk crystal in our DFT code, 2 runs (2 to 12 atoms): 8 to 21 s each on 16 vCPUs (AMD EPYC).", "HSE06 band edges of a bulk crystal in our DFT code, 2 runs (2 to 12 atoms): 15 to 28 s each on 16 vCPUs (AMD EPYC).", "r²SCAN+rVV10 relaxation of a slab in our DFT code, 3 runs (66 to 162 atoms): 50 to 672 s each on 16 vCPUs (AMD EPYC, Intel Xeon).", "r²SCAN+rVV10 single point of a slab in our DFT code, 3 runs (66 to 162 atoms): 29 to 409 s each on 16 vCPUs (AMD EPYC, Intel Xeon)."]}